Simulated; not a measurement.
{"material": "P4₂/mnm NiF₂(100) on I4/mmm Ca₄Sb₂O(001)", "family": "junctions of semiconductors and insulators", "design": {"substrate": "Ca4Sb2O", "film": "NiF2", "fit": 1}, "method": "One abrupt interface between two stoichiometric slabs in vacuum, at 0 K, with the film strained to the substrate. Indices are on the axes of each space group's standard setting. Each crystal was relaxed beforehand in r²SCAN+rVV10 in VASP. The learned potential PET-MAD ranked its faces and endings, and with D3 chose the arrangement, and but for magnetic metals and some other magnets set the film's thinning and inner displacements and each slab's far face, which DFT holds as they are. r²SCAN+rVV10 in our DFT code (PAW, 480 eV, dipole correction) relaxed up to 6 Å on each side of the interface, and the same atoms of each slab alone, for up to three pairs of endings. The values are those of the pair with the highest work of separation less the cost of its two cuts, which is the potential's less what the bare slabs gain in DFT. Band edges are those of the unstrained bulk crystals in HSE06, plus any spin–orbit shift from r²SCAN in VASP, lined up by the atoms' potentials in each slab's middle, and followed to the interface along any field there.", "check_against_measurements": {"summary": "The valence offsets were compared with published measurements on 103 pairs, whatever face was measured, and the conduction offsets on 40, many of them derived from measured gaps. They were 0.91 and 0.93 eV off (root mean square). Half of the valence offsets were within 0.38 eV, but 19 missed by over 1 eV, and the worst by 3.9 eV. Sorted afterwards, those with a face that is said to be made neutral by a partly filled plane, or with a warning of a field, did no better than predicting no change, and those with a gap of over 6 eV were about 1.2 eV off. The work and the dipole are unchecked. About a fifth of the library was added after this comparison: most of its magnets, ordered alloys and semimetals, every crystal of over 24 atoms, and those with Pr, Nd or a noble gas.", "properties": {"valence offset": {"bar": "missed, with a mean error in a change of 0.92 eV, against a bar of 0.35 and 1.76 for predicting no change", "least_change_taken_as_resolved": "0.95 eV"}, "conduction offset": {"bar": "missed, with a mean error in a change of 0.70 eV, against a bar of 0.35 and 1.42 for predicting no change", "least_change_taken_as_resolved": "0.95 eV"}}}, "known_limit": "Our DFT code often warns that a k-mesh, which is shifted off Γ, lacks the crystal's symmetry. For 107 bulk crystals with that warning, the HSE06 gaps were within 0.1 eV of VASP's. Its effect on the slabs is untested.", "warnings": ["HSE06 can miss a magnet's gap by over 1 eV. It makes those of iron(III)'s and chromium(III)'s oxides too wide, and those of manganese(II)'s compounds too narrow.", "Nothing tests how far the two crystals would react in time, or whether this interface could be grown. Other faces, endings or oxygen contents can give very different values."], "substrate": {"formula": "Ca4Sb2O", "space_group": "I4/mmm", "lattice_lengths_A": [4.679, 4.679, 16.253], "face": "(001)", "cells_in_the_ending": 1, "outer_planes_before_relaxing": "Ca, Sb at 0.4 Å, Ca₂O at 2.7 Å", "on_the_relaxed_bare_face": "each element's outermost atom lies at a depth of 0.0 Å for Ca, 0.2 Å for Sb and 2.5 Å for O", "hse06_gap_eV": 1.36, "r2scan_rvv10_gap_without_spin_orbit_coupling_eV": 1.24, "spin_orbit_coupling_included": true, "bare_ionisation_energy_eV": 4.03, "bare_electron_affinity_eV": 2.66}, "film": {"formula": "NiF2", "space_group": "P4_2/mnm", "lattice_lengths_A": [4.618, 4.618, 3.058], "face": "(100)", "cells_in_the_ending": 1, "outer_planes_before_relaxing": "F, Ni at 0.9 Å, F at 1.8 Å, F at 2.3 Å", "on_the_relaxed_bare_face": "each element's outermost atom lies at a depth of 0.0 Å for F and 0.9 Å for Ni", "space_group_note": "The group is that without the spins. The cell was relaxed in a magnetic order of lower symmetry.", "note": "The lattice lengths are the unstrained crystal's, and the bare levels the strained film's.", "hse06_gap_eV": 5.99, "r2scan_rvv10_gap_without_spin_orbit_coupling_eV": 3.04, "spin_orbit_coupling_included": false, "bare_ionisation_energy_eV": 9.39, "bare_electron_affinity_eV": 3.4}, "fit": "3 cells of NiF₂(100) on 2 of Ca₄Sb₂O(001), with [010] along [010], in 43.8 Å² and 114 atoms; the film is strained by +2.0% and +1.3% in the plane and −1.5% along its normal", "values": {"valence_offset_eV": -3.55, "conduction_offset_eV": 1.07, "work_of_separation_J_per_m2": 1.19, "shortest_distance_across_A": 2.14, "interface_dipole_eV": 1.81, "alignment": "straddling (type I), with the lower conduction edge in Ca₄Sb₂O and the higher valence edge in Ca₄Sb₂O"}, "standard_errors": {}, "definitions": {"valence_offset_eV": "The film's valence edge less the substrate's.", "conduction_offset_eV": "The film's conduction edge less the substrate's.", "work_of_separation_J_per_m2": "The energy to part the interface into two relaxed slabs, with the film still strained.", "shortest_distance_across_A": "The shortest distance between an atom of the substrate and one of the film.", "interface_dipole_eV": "How far joining raises the film's levels against the substrate's, from where a common vacuum level puts them."}, "search": ["the learned potential PET-MAD, with D3's dispersion, relaxed 32 placings, and has a work of separation of 0.92 J/m² for this one", "Ca₄Sb₂O ends, before relaxing and in one cell of its face, in Ca, Sb at 0.4 Å, Ca₂O at 2.7 Å", "NiF₂ ends, before relaxing and in one cell of its face, in F, Ni at 0.9 Å, F at 1.8 Å, F at 2.3 Å", "the potential has no spin, and was given Mg in place of Ni"], "other_endings": [], "bonding": "shortest distance across 2.14 Å (F–Ca, the film's atom first); contacts within 1.17 times their covalent radii and 0.7 Å of both atoms' shortest: F–Ca 6.9 per nm² at 2.14–2.28 Å, Ni–Sb 4.6 per nm² at 3.07 Å", "magnetism": ["bulk NiF₂ is antiferromagnetic, with 1.7 µB on Ni, which came lowest from 7 collinear starts in VASP's r²SCAN before it was relaxed, by 14 meV for each magnetic atom; longer and non-collinear orders weren't tried, and the real crystal's may differ", "in our DFT code's spheres, which differ from VASP's, its magnetic atoms nearest the interface have 1.6 µB on Ni, against 1.7 µB on Ni at the bare face; inside the slab they have 1.7 µB on Ni", "NiF₂'s cells are counted as magnetic ones, and its slab's moments needn't cancel", "with spins started as in the bulk, the joined cell has 0.0 µB, and its parts 0.0"], "moments_of_the_structures_atoms_bohr_magnetons": [-0.0, -0.0, 0.0, 0.0, 0.0, 0.0, 0.0, 0.0, 0.0, 0.0, 0.0, 0.0, 0.0, 0.0, 0.0, 0.01, 0.01, 0.0, 0.0, 0.07, 0.0, 0.0, -0.0, 0.0, 0.0, 0.0, 0.0, 0.0, 0.0, 0.0, 0.0, 0.0, 0.0, 0.0, 0.0, 0.0, 0.01, 0.0, 0.0, 0.0, 0.07, 0.0, -0.09, -1.67, -0.02, 0.02, 1.7, 0.03, -0.04, -1.7, -0.03, 0.03, 1.7, 0.03, -0.03, -1.7, -0.03, 0.03, 1.7, 0.03, -0.04, -1.7, -0.04, 0.03, 1.63, 0.07, -0.09, -1.67, -0.02, 0.02, 1.7, 0.03, -0.04, -1.7, -0.03, 0.03, 1.7, 0.03, -0.03, -1.7, -0.03, 0.03, 1.7, 0.03, -0.03, -1.7, -0.01, 0.03, 1.64, 0.07, -0.09, -1.67, -0.02, 0.02, 1.7, 0.03, -0.04, -1.7, -0.03, 0.03, 1.7, 0.03, -0.03, -1.7, -0.03, 0.03, 1.7, 0.04, -0.04, -1.71, -0.05, 0.03, 1.63, 0.06], "structure": {"cell_A": [[4.679, 0.0, 0.0], [0.0, 9.358, 0.0], [0.0, 0.0, 56.0]], "symbols": "Ca Sb Ca Ca O Sb Ca Ca Sb Ca Ca O Sb Ca Ca Sb Ca Ca O Sb Ca Ca Sb Ca Ca O Sb Ca Ca Sb Ca Ca O Sb Ca Ca Sb Ca Ca O Sb Ca F Ni F F Ni F F Ni F F Ni F F Ni F F Ni F F Ni F F Ni F F Ni F F Ni F F Ni F F Ni F F Ni F F Ni F F Ni F F Ni F F Ni F F Ni F F Ni F F Ni F F Ni F F Ni F F Ni F F Ni F", "substrate_atoms": 42, "positions_from_the_learned_potential_A": [[0.0, 9.36, 7.48], [2.34, 2.34, 7.71], [2.34, 4.68, 10.0], [0.0, 2.34, 10.0], [4.68, 4.68, 9.95], [2.34, 2.34, 12.27], [4.68, 4.68, 12.69], [2.34, 2.34, 15.45], [4.68, 4.68, 15.87], [4.68, 2.34, 18.13], [2.34, 4.68, 18.13], [2.34, 2.34, 18.13], [4.68, 4.68, 20.4], [2.34, 2.34, 20.82], [0.0, 0.0, 23.57], [2.34, 2.34, 24.0], [2.34, 9.36, 26.28], [0.01, 2.31, 26.23], [4.68, 9.36, 26.14], [2.36, 2.38, 28.54], [4.64, 4.68, 28.69], [0.0, 4.68, 7.48], [2.34, 7.02, 7.71], [2.34, 9.35, 10.0], [0.0, 7.02, 10.0], [4.68, 9.36, 9.95], [2.34, 7.02, 12.27], [4.68, 9.36, 12.69], [2.34, 7.02, 15.45], [4.68, 9.36, 15.87], [4.68, 7.02, 18.13], [2.34, 9.36, 18.13], [2.34, 7.02, 18.13], [4.68, 9.36, 20.4], [2.34, 7.02, 20.82], [0.0, 4.68, 23.57], [2.34, 7.02, 24.0], [2.34, 4.68, 26.19], [0.01, 7.04, 26.23], [0.0, 4.68, 26.21], [2.36, 6.98, 28.54], [4.66, 9.35, 29.11], [3.1, 6.23, 48.52], [3.67, 7.79, 47.56], [0.05, 6.23, 46.7], [2.32, 7.79, 46.15], [1.39, 6.23, 45.27], [0.48, 7.8, 44.38], [2.82, 6.23, 43.91], [3.73, 7.79, 43.02], [4.64, 6.24, 42.12], [2.3, 7.79, 41.65], [1.39, 6.23, 40.75], [0.48, 7.79, 39.85], [2.82, 6.23, 39.38], [3.73, 7.79, 38.47], [4.64, 6.24, 37.57], [2.3, 7.79, 37.1], [1.39, 6.23, 36.2], [0.47, 7.78, 35.34], [2.79, 6.2, 34.76], [3.74, 7.75, 34.0], [0.06, 6.26, 33.05], [2.46, 7.78, 32.48], [1.38, 6.3, 31.56], [0.45, 8.02, 30.97], [3.1, 9.35, 48.52], [3.67, 1.55, 47.56], [0.05, 9.35, 46.7], [2.32, 1.56, 46.15], [1.39, 9.35, 45.27], [0.48, 1.56, 44.38], [2.82, 9.35, 43.91], [3.73, 1.55, 43.02], [4.64, 9.36, 42.12], [2.3, 1.55, 41.65], [1.39, 9.35, 40.75], [0.48, 1.55, 39.85], [2.82, 9.35, 39.38], [3.73, 1.55, 38.47], [4.64, 9.36, 37.57], [2.3, 1.55, 37.1], [1.39, 9.35, 36.2], [0.47, 1.57, 35.34], [2.71, 9.35, 34.76], [3.74, 1.6, 34.0], [4.67, 9.35, 33.28], [2.46, 1.58, 32.47], [1.39, 9.35, 32.03], [0.45, 1.32, 30.96], [3.1, 3.11, 48.52], [3.67, 4.67, 47.56], [0.05, 3.11, 46.7], [2.32, 4.68, 46.15], [1.39, 3.12, 45.27], [0.48, 4.68, 44.38], [2.82, 3.11, 43.91], [3.73, 4.67, 43.02], [4.64, 3.12, 42.12], [2.3, 4.67, 41.65], [1.39, 3.11, 40.75], [0.48, 4.67, 39.85], [2.82, 3.11, 39.38], [3.73, 4.67, 38.47], [4.64, 3.12, 37.57], [2.3, 4.67, 37.1], [1.39, 3.11, 36.2], [0.47, 4.67, 35.28], [2.79, 3.15, 34.76], [3.76, 4.68, 33.86], [0.05, 3.09, 33.04], [2.45, 4.68, 32.32], [1.38, 3.05, 31.55], [0.43, 4.68, 30.85]], "relaxed_positions_A": [[0.0, 9.36, 7.48], [2.34, 2.34, 7.71], [2.34, 4.68, 10.0], [0.0, 2.34, 10.0], [4.68, 4.68, 9.95], [2.34, 2.34, 12.27], [4.68, 4.68, 12.69], [2.34, 2.34, 15.45], [4.68, 4.68, 15.87], [4.68, 2.34, 18.13], [2.34, 4.68, 18.13], [2.34, 2.34, 18.13], [4.68, 4.68, 20.4], [2.34, 2.34, 20.82], [0.0, 0.0, 23.57], [2.34, 2.34, 24.0], [2.32, 9.36, 26.31], [-0.01, 2.32, 26.26], [4.66, 9.36, 26.17], [2.33, 2.38, 28.6], [4.61, 4.68, 28.75], [0.0, 4.68, 7.48], [2.34, 7.02, 7.71], [2.34, 9.35, 10.0], [0.0, 7.02, 10.0], [4.68, 9.36, 9.95], [2.34, 7.02, 12.27], [4.68, 9.36, 12.69], [2.34, 7.02, 15.45], [4.68, 9.36, 15.87], [4.68, 7.02, 18.13], [2.34, 9.36, 18.13], [2.34, 7.02, 18.13], [4.68, 9.36, 20.4], [2.34, 7.02, 20.82], [0.0, 4.68, 23.57], [2.34, 7.02, 24.0], [2.33, 4.68, 26.21], [-0.01, 7.04, 26.26], [-0.01, 4.68, 26.22], [2.33, 6.97, 28.6], [4.61, 9.35, 29.16], [3.11, 6.23, 48.48], [3.68, 7.79, 47.52], [0.07, 6.24, 46.66], [2.34, 7.8, 46.11], [1.41, 6.24, 45.23], [0.49, 7.8, 44.34], [2.84, 6.23, 43.87], [3.75, 7.79, 42.98], [4.66, 6.24, 42.08], [2.32, 7.79, 41.61], [1.41, 6.23, 40.71], [0.5, 7.79, 39.8], [2.84, 6.23, 39.33], [3.75, 7.79, 38.43], [4.66, 6.24, 37.53], [2.32, 7.79, 37.06], [1.41, 6.23, 36.16], [0.47, 7.78, 35.32], [2.81, 6.2, 34.73], [3.77, 7.75, 33.92], [0.1, 6.25, 33.04], [2.46, 7.77, 32.42], [1.43, 6.29, 31.45], [0.37, 7.99, 30.94], [3.11, 9.35, 48.48], [3.68, 1.56, 47.52], [0.07, 9.35, 46.66], [2.34, 1.56, 46.11], [1.41, 9.36, 45.23], [0.49, 1.56, 44.34], [2.84, 9.35, 43.87], [3.75, 1.56, 42.98], [4.66, 9.36, 42.08], [2.32, 1.56, 41.61], [1.41, 9.35, 40.71], [0.5, 1.55, 39.8], [2.84, 9.35, 39.33], [3.75, 1.56, 38.43], [4.66, 9.36, 37.53], [2.32, 1.56, 37.06], [1.41, 9.35, 36.16], [0.47, 1.57, 35.32], [2.79, 9.35, 34.74], [3.77, 1.59, 33.92], [4.74, 9.35, 33.21], [2.46, 1.57, 32.42], [1.43, 9.35, 31.86], [0.37, 1.36, 30.94], [3.11, 3.11, 48.48], [3.68, 4.67, 47.52], [0.07, 3.12, 46.66], [2.34, 4.68, 46.11], [1.41, 3.12, 45.23], [0.49, 4.68, 44.34], [2.84, 3.11, 43.87], [3.75, 4.68, 42.98], [4.66, 3.12, 42.08], [2.32, 4.68, 41.61], [1.41, 3.11, 40.71], [0.5, 4.67, 39.8], [2.84, 3.11, 39.33], [3.75, 4.68, 38.43], [4.66, 3.12, 37.53], [2.32, 4.68, 37.06], [1.41, 3.11, 36.16], [0.47, 4.67, 35.28], [2.81, 3.15, 34.73], [3.78, 4.67, 33.8], [0.1, 3.1, 33.04], [2.46, 4.67, 32.25], [1.44, 3.06, 31.45], [0.4, 4.67, 30.85]], "largest_force_eV_per_A": 0.061}, "run_times": ["structure search with the learned potential PET-MAD and D3 (114 atoms): 254 s on 16 vCPUs (AMD EPYC).", "r²SCAN+rVV10 potentials and edges of a bulk crystal in our DFT code, 2 runs (6 to 7 atoms): 6 to 9 s each on 16 vCPUs (AMD EPYC).", "HSE06 band edges of a bulk crystal in our DFT code, 2 runs (6 to 7 atoms): 9 to 16 s each on 16 vCPUs (AMD EPYC, Intel Xeon).", "r²SCAN+rVV10 relaxation of a slab in our DFT code, 3 runs (42 to 114 atoms): 27 to 990 s each on 16 vCPUs (AMD EPYC).", "r²SCAN+rVV10 single point of a slab in our DFT code, 3 runs (42 to 114 atoms): 13 to 402 s each on 16 vCPUs (AMD EPYC)."]}